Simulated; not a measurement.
{"material": "Pm-3m PrHg(110) on R-3 MgTiO₃(01-12)", "family": "metals on semiconductors and insulators", "design": {"substrate": "MgTiO3", "film": "PrHg", "fit": 1}, "method": "One abrupt interface between two stoichiometric slabs in vacuum, at 0 K, with the film strained to the substrate. Indices are on the axes of each space group's standard setting. Each crystal was relaxed beforehand in r²SCAN+rVV10 in VASP. The learned potential PET-MAD ranked its faces and endings, and with D3 chose the arrangement, and but for magnetic metals and some other magnets set the film's thinning and inner displacements and each slab's far face, which DFT holds as they are. r²SCAN+rVV10 in our DFT code (PAW, 480 eV, dipole correction) relaxed up to 6 Å on each side of the interface, and the same atoms of each slab alone, for up to three pairs of endings. The values are those of the pair with the highest work of separation less the cost of its two cuts, which is the potential's less what the bare slabs gain in DFT. Band edges are those of the unstrained bulk crystals in HSE06, plus any spin–orbit shift from r²SCAN in VASP, lined up by the atoms' potentials in each slab's middle, and followed to the interface along any field there.", "check_against_measurements": {"summary": "The barriers were compared with published measurements on 249 pairs, whatever face was measured and with a pair's two barriers related by its measured gap, and were 0.45 eV off for electrons and 0.53 for holes (root mean square), with the largest misses on wide gaps. Their differences between two substrates under one metal beat predicting none, though for electrons only narrowly without the gaps of over 5 eV, but those between two metals on one substrate didn't: they were 0.44 eV off against 0.38, though 70% of those measured at 0.2 eV or more had the right sign. The works were compared with those of 62 pairs, mostly from liquid drops on ceramics or glass and then raised by 28% (the median by which the solid metals' calculated surface energies exceed their liquids' measured surface tensions), and were 0.76 J/m² too high on average, most of all on nitrides, SiC and diamond, and their differences were worse than predicting none (1.04 against 0.54 J/m²). The dipole is unchecked. Where two metals' barriers were calculated to differ by 0.65 eV or more, the measured difference was typically a third of that, so a ranking of metals is the calculation's, and may not hold in real contacts. The 25 electron barriers that were calculated at 0.6 eV or less, with 1.5 eV or more for holes, were 0.5 eV too low on average. About a fifth of the library was added after this comparison: most of its magnets, ordered alloys and semimetals, every crystal of over 24 atoms, and those with Pr, Nd or a noble gas. Eleven electron barriers with those metals, seven of them Cr's, were then 0.77 eV off, or 0.43 without Cr on BN, which was 2.2 eV too low. Three more were stopped unfinished.", "properties": {"electron barrier": {"bar": "missed, with an error in a change of substrate of 0.63 eV, against a bar of 0.40 and 1.31 for predicting no change", "least_change_taken_as_resolved": "0.65 eV"}, "hole barrier": {"bar": "missed, with an error in a change of substrate of 0.80 eV, against a bar of 0.40 and 1.71 for predicting no change", "least_change_taken_as_resolved": "0.8 eV"}}, "failed": {"a barrier's change between two metals on one substrate": "an error of 0.44 eV, against a bar of 0.40 and 0.38 for predicting no change", "work of separation": "an error in a change of 1.04 J/m², against a bar of 0.45 and 0.54 for predicting no change"}}, "known_limit": "Against measurements of liquid metals on crystals with a gap, this method's works of separation did worse than predicting no change. They are those of ideal, clean faces, and can be many times the measured ones, above all on diamond, SiC and nitrides. Our DFT code often warns that a k-mesh, which is shifted off Γ, lacks the crystal's symmetry. For 107 bulk crystals with that warning, the HSE06 gaps were within 0.1 eV of VASP's. Its effect on the slabs is untested.", "warnings": ["The 4f electrons of Pr are held in the core, as for a trivalent atom, by pslibrary's PAW files with an added f projector that was set by agreement with VASP.", "Nothing tests how far the two crystals would react in time, or whether this interface could be grown. Other faces, endings or oxygen contents can give very different values."], "substrate": {"formula": "MgTiO3", "space_group": "R-3", "lattice_lengths_A": [5.045, 5.045, 13.805], "face": "(01-12)", "cells_in_the_ending": 1, "outer_planes_before_relaxing": "O₂, MgTi at 0.4 Å, O₂ at 1.2 Å, MgTiO at 2.1 Å", "on_the_relaxed_bare_face": "each element's outermost atom lies at a depth of 0.0 Å for O, 0.4 Å for Mg and 0.5 Å for Ti", "hse06_gap_eV": 5.27, "r2scan_rvv10_gap_without_spin_orbit_coupling_eV": 4.02, "spin_orbit_coupling_included": false, "bare_ionisation_energy_eV": 7.64, "bare_electron_affinity_eV": 2.37}, "film": {"formula": "PrHg", "space_group": "Pm-3m", "lattice_lengths_A": [3.825, 3.825, 3.825], "face": "(110)", "cells_in_the_ending": 1, "outer_planes_before_relaxing": "PrHg, PrHg at 2.7 Å", "on_the_relaxed_bare_face": "each element's outermost atom lies at a depth of 0.0 Å for Pr and 0.1 Å for Hg", "note": "The lattice lengths are the unstrained crystal's, and the bare levels the strained film's.", "bare_work_function_eV": 3.36}, "fit": "4 cells of PrHg(110) on 3 of MgTiO₃(01-12), with [1-10] along [01-1-1], in 82.4 Å² and 190 atoms; the film is strained by +0.7% and −1.1% in the plane and +0.6% along its normal", "values": {"electron_barrier_eV": 0.64, "hole_barrier_eV": 4.63, "work_of_separation_J_per_m2": 1.31, "shortest_distance_across_A": 2.34, "interface_dipole_eV": 0.36}, "standard_errors": {}, "definitions": {"electron_barrier_eV": "The substrate's conduction edge less the Fermi level.", "hole_barrier_eV": "The Fermi level less the substrate's valence edge.", "work_of_separation_J_per_m2": "The energy to part the interface into two relaxed slabs, with the film still strained.", "shortest_distance_across_A": "The shortest distance between an atom of the substrate and one of the film.", "interface_dipole_eV": "How far joining raises the film's levels against the substrate's, from where a common vacuum level puts them."}, "search": ["the learned potential PET-MAD, with D3's dispersion, relaxed 32 placings, and has a work of separation of 1.41 J/m² for this one", "MgTiO₃ ends, before relaxing and in one cell of its face, in O₂, MgTi at 0.4 Å, O₂ at 1.2 Å, MgTiO at 2.1 Å", "PrHg ends, before relaxing and in one cell of its face, in PrHg, PrHg at 2.7 Å", "the potential has no spin, and was given La in place of Pr"], "other_endings": [], "bonding": "shortest distance across 2.34 Å (Pr–O, the film's atom first); contacts within 1.17 times their covalent radii and 0.7 Å of both atoms' shortest: Pr–O 10.9 per nm² at 2.34–3.06 Å, Hg–Ti 3.6 per nm² at 2.91–3.41 Å, Pr–Mg 2.4 per nm² at 3.00–3.03 Å, Pr–Ti 1.2 per nm² at 3.12 Å", "structure": {"cell_A": [[0.0, 5.446, 0.0], [-15.134, 0.0, 0.0], [0.0, 0.0, 44.8]], "symbols": "O O Ti Mg O O Mg Ti O O O O Ti Mg O O Mg Ti O O O O Ti Mg O O Mg Ti O O O O Ti Mg O O Mg Ti O O O O Ti Mg O O Mg Ti O O O O Ti Mg O O Mg Ti O O O O Ti Mg O O Mg Ti O O O O Ti Mg O O Mg Ti O O O O Ti Mg O O Mg Ti O O O O Ti Mg O O Mg Ti O O O O Ti Mg O O Mg Ti O O O O Ti Mg O O Mg Ti O O O O Ti Mg O O Mg Ti O O O O Ti Mg O O Mg Ti O O O O Ti Mg O O Mg Ti O O Pr Hg Pr Hg Pr Hg Pr Hg Pr Hg Pr Hg Pr Hg Pr Hg Pr Hg Pr Hg Pr Hg Pr Hg Pr Hg Pr Hg Pr Hg Pr Hg Pr Hg Pr Hg Pr Hg Pr Hg", "substrate_atoms": 150, "positions_from_the_learned_potential_A": [[-5.75, 3.89, 7.11], [-6.65, 1.09, 7.24], [-10.28, 0.08, 7.64], [-7.44, 2.95, 7.54], [-9.03, 1.64, 8.11], [-8.5, 4.52, 8.26], [-10.02, 3.15, 9.0], [-7.67, 0.56, 8.99], [-5.89, 5.25, 9.36], [-6.85, 2.48, 9.48], [-8.28, 0.66, 10.75], [-9.24, 3.35, 10.88], [-7.55, 2.6, 11.18], [-5.05, 5.29, 11.2], [-6.58, 4.0, 11.92], [-6.03, 1.43, 12.0], [-7.57, 0.13, 12.73], [-5.04, 2.84, 12.74], [-8.41, 2.08, 13.02], [-9.39, 4.78, 13.14], [-5.74, 2.99, 14.46], [-6.73, 0.24, 14.58], [-10.09, 4.92, 14.87], [-7.57, 2.19, 14.87], [-9.11, 0.89, 15.6], [-8.55, 3.77, 15.7], [-10.09, 2.47, 16.42], [-7.57, 5.18, 16.43], [-5.89, 4.41, 16.72], [-6.87, 1.67, 16.83], [-8.26, 5.33, 18.16], [-9.25, 2.58, 18.27], [-7.57, 1.81, 18.56], [-5.04, 4.52, 18.57], [-6.57, 3.21, 19.3], [-6.02, 0.65, 19.4], [-7.58, 4.8, 20.09], [-5.04, 2.06, 20.06], [-8.42, 1.31, 20.4], [-9.4, 4.0, 20.52], [-5.74, 2.2, 21.8], [-6.71, 4.87, 21.94], [-10.12, 4.11, 22.23], [-7.57, 1.46, 22.21], [-9.1, 0.08, 22.91], [-8.61, 2.97, 23.13], [-10.08, 1.65, 23.47], [-7.57, 4.54, 23.83], [-6.09, 3.47, 24.14], [-6.85, 0.84, 24.11], [-0.71, 3.89, 7.11], [-1.61, 1.09, 7.24], [-5.23, 0.08, 7.64], [-2.39, 2.95, 7.54], [-3.98, 1.64, 8.11], [-3.46, 4.52, 8.26], [-4.98, 3.15, 9.0], [-2.63, 0.56, 8.99], [-0.84, 5.25, 9.36], [-1.81, 2.48, 9.48], [-3.24, 0.66, 10.75], [-4.2, 3.35, 10.88], [-2.51, 2.6, 11.18], [-0.0, 5.29, 11.2], [-1.53, 4.0, 11.92], [-0.98, 1.43, 12.0], [-2.52, 0.13, 12.73], [-0.0, 2.84, 12.74], [-3.36, 2.08, 13.02], [-4.35, 4.78, 13.14], [-0.7, 2.99, 14.46], [-1.68, 0.24, 14.58], [-5.04, 4.92, 14.87], [-2.52, 2.19, 14.87], [-4.06, 0.89, 15.6], [-3.51, 3.77, 15.7], [-5.04, 2.47, 16.42], [-2.52, 5.18, 16.43], [-0.84, 4.41, 16.72], [-1.83, 1.67, 16.83], [-3.22, 5.33, 18.16], [-4.2, 2.58, 18.27], [-2.52, 1.81, 18.56], [-0.0, 4.52, 18.57], [-1.52, 3.21, 19.31], [-0.98, 0.64, 19.42], [-2.51, 4.8, 20.13], [-0.0, 2.05, 20.08], [-3.36, 1.3, 20.41], [-4.31, 3.97, 20.58], [-0.76, 2.24, 21.81], [-1.62, 4.83, 22.03], [-5.08, 4.09, 22.27], [-2.62, 1.51, 22.24], [-4.07, 0.08, 22.94], [-3.59, 2.95, 23.35], [-5.13, 1.61, 23.61], [-2.44, 4.57, 23.77], [-1.05, 3.44, 24.38], [-1.87, 0.86, 24.18], [-10.8, 3.89, 7.11], [-11.69, 1.09, 7.24], [-0.19, 0.08, 7.64], [-12.48, 2.95, 7.54], [-14.07, 1.64, 8.11], [-13.55, 4.52, 8.26], [-15.07, 3.15, 9.0], [-12.72, 0.56, 8.99], [-10.93, 5.25, 9.36], [-11.9, 2.48, 9.48], [-13.32, 0.66, 10.75], [-14.29, 3.35, 10.88], [-12.6, 2.6, 11.18], [-10.09, 5.29, 11.2], [-11.62, 4.0, 11.92], [-11.07, 1.43, 12.0], [-12.61, 0.13, 12.73], [-10.09, 2.84, 12.74], [-13.45, 2.08, 13.02], [-14.44, 4.78, 13.14], [-10.79, 2.99, 14.46], [-11.77, 0.24, 14.58], [-15.13, 4.92, 14.87], [-12.61, 2.19, 14.87], [-14.15, 0.89, 15.6], [-13.6, 3.77, 15.7], [-15.13, 2.47, 16.42], [-12.61, 5.18, 16.43], [-10.93, 4.41, 16.72], [-11.91, 1.67, 16.83], [-13.31, 5.33, 18.16], [-14.29, 2.58, 18.27], [-12.61, 1.81, 18.56], [-10.09, 4.52, 18.57], [-11.63, 3.22, 19.29], [-11.08, 0.65, 19.39], [-12.58, 4.83, 20.12], [-10.09, 2.07, 20.06], [-13.47, 1.32, 20.45], [-14.38, 4.0, 20.6], [-10.86, 2.24, 21.76], [-11.79, 4.89, 22.01], [-14.99, 4.07, 22.3], [-12.66, 1.48, 22.33], [-14.14, 0.09, 23.13], [-13.75, 2.95, 23.35], [-0.18, 1.59, 23.54], [-12.46, 4.63, 24.0], [-10.99, 3.5, 24.11], [-11.72, 0.88, 24.24], [-7.0, 2.29, 37.69], [-8.89, 5.01, 37.51], [-6.99, 5.03, 34.77], [-8.88, 2.31, 34.99], [-7.0, 2.31, 32.04], [-8.89, 5.03, 32.04], [-6.91, 5.0, 29.21], [-8.86, 2.31, 28.91], [-7.07, 2.11, 26.04], [-8.82, 4.84, 26.56], [-10.78, 2.29, 37.69], [-12.67, 5.01, 37.51], [-10.78, 5.03, 34.77], [-12.66, 2.31, 34.99], [-10.78, 2.31, 32.04], [-12.67, 5.03, 32.04], [-10.68, 5.05, 29.32], [-12.67, 2.36, 29.14], [-11.11, 2.35, 26.24], [-12.82, 5.16, 26.89], [-14.57, 2.29, 37.69], [-1.32, 5.01, 37.51], [-14.56, 5.03, 34.77], [-1.31, 2.31, 34.99], [-14.56, 2.31, 32.04], [-1.32, 5.03, 32.04], [-14.54, 5.12, 29.5], [-1.34, 2.37, 29.11], [-14.55, 2.71, 26.3], [-1.18, 5.22, 27.02], [-3.22, 2.29, 37.69], [-5.11, 5.01, 37.51], [-3.21, 5.03, 34.77], [-5.1, 2.31, 34.99], [-3.21, 2.31, 32.04], [-5.1, 5.03, 32.04], [-3.3, 5.02, 29.32], [-5.04, 2.3, 28.75], [-2.83, 2.22, 25.92], [-4.72, 5.05, 26.48]], "relaxed_positions_A": [[-5.75, 3.89, 7.11], [-6.65, 1.09, 7.24], [-10.28, 0.08, 7.64], [-7.44, 2.95, 7.54], [-9.03, 1.64, 8.11], [-8.5, 4.52, 8.26], [-10.02, 3.15, 9.0], [-7.67, 0.56, 8.99], [-5.89, 5.25, 9.36], [-6.85, 2.48, 9.48], [-8.28, 0.66, 10.75], [-9.24, 3.35, 10.88], [-7.55, 2.6, 11.18], [-5.05, 5.29, 11.2], [-6.58, 4.0, 11.92], [-6.03, 1.43, 12.0], [-7.57, 0.13, 12.73], [-5.04, 2.84, 12.74], [-8.41, 2.08, 13.02], [-9.39, 4.78, 13.14], [-5.74, 2.99, 14.46], [-6.73, 0.24, 14.58], [-10.09, 4.92, 14.87], [-7.57, 2.19, 14.87], [-9.11, 0.89, 15.6], [-8.55, 3.77, 15.7], [-10.09, 2.47, 16.42], [-7.57, 5.18, 16.43], [-5.89, 4.41, 16.72], [-6.87, 1.67, 16.83], [-8.26, 5.33, 18.16], [-9.25, 2.58, 18.27], [-7.57, 1.81, 18.56], [-5.04, 4.52, 18.57], [-6.58, 3.22, 19.29], [-6.03, 0.66, 19.38], [-7.58, 4.8, 20.11], [-5.04, 2.07, 20.1], [-8.42, 1.31, 20.4], [-9.41, 3.98, 20.52], [-5.74, 2.18, 21.82], [-6.71, 4.89, 21.93], [-10.12, 4.11, 22.26], [-7.58, 1.46, 22.23], [-9.12, 0.09, 22.91], [-8.61, 2.99, 23.13], [-10.07, 1.66, 23.53], [-7.6, 4.56, 23.85], [-6.06, 3.51, 24.1], [-6.9, 0.86, 24.13], [-0.71, 3.89, 7.11], [-1.61, 1.09, 7.24], [-5.23, 0.08, 7.64], [-2.39, 2.95, 7.54], [-3.98, 1.64, 8.11], [-3.46, 4.52, 8.26], [-4.98, 3.15, 9.0], [-2.63, 0.56, 8.99], [-0.84, 5.25, 9.36], [-1.81, 2.48, 9.48], [-3.24, 0.66, 10.75], [-4.2, 3.35, 10.88], [-2.51, 2.6, 11.18], [-0.0, 5.29, 11.2], [-1.53, 4.0, 11.92], [-0.98, 1.43, 12.0], [-2.52, 0.13, 12.73], [0.0, 2.84, 12.74], [-3.36, 2.08, 13.02], [-4.35, 4.78, 13.14], [-0.7, 2.99, 14.46], [-1.68, 0.24, 14.58], [-5.04, 4.92, 14.87], [-2.52, 2.19, 14.87], [-4.06, 0.89, 15.6], [-3.51, 3.77, 15.7], [-5.04, 2.47, 16.42], [-2.52, 5.18, 16.43], [-0.84, 4.41, 16.72], [-1.83, 1.67, 16.83], [-3.22, 5.33, 18.16], [-4.2, 2.58, 18.27], [-2.52, 1.81, 18.56], [0.0, 4.52, 18.57], [-1.53, 3.21, 19.3], [-0.98, 0.64, 19.4], [-2.52, 4.78, 20.16], [-0.01, 2.05, 20.1], [-3.36, 1.29, 20.41], [-4.33, 3.95, 20.58], [-0.76, 2.19, 21.82], [-1.62, 4.79, 22.03], [-5.12, 4.09, 22.32], [-2.62, 1.5, 22.27], [-4.07, 0.07, 22.96], [-3.58, 2.95, 23.37], [-5.13, 1.6, 23.66], [-2.46, 4.55, 23.78], [-1.01, 3.44, 24.37], [-1.88, 0.85, 24.2], [-10.8, 3.89, 7.11], [-11.69, 1.09, 7.24], [-0.19, 0.08, 7.64], [-12.48, 2.95, 7.54], [-14.07, 1.64, 8.11], [-13.55, 4.52, 8.26], [-15.07, 3.15, 9.0], [-12.72, 0.56, 8.99], [-10.93, 5.25, 9.36], [-11.9, 2.48, 9.48], [-13.32, 0.66, 10.75], [-14.29, 3.35, 10.88], [-12.6, 2.6, 11.18], [-10.09, 5.29, 11.2], [-11.62, 4.0, 11.92], [-11.07, 1.43, 12.0], [-12.61, 0.13, 12.73], [-10.09, 2.84, 12.74], [-13.45, 2.08, 13.02], [-14.44, 4.78, 13.14], [-10.79, 2.99, 14.46], [-11.77, 0.24, 14.58], [-15.13, 4.92, 14.87], [-12.61, 2.19, 14.87], [-14.15, 0.89, 15.6], [-13.6, 3.77, 15.7], [-15.13, 2.47, 16.42], [-12.61, 5.18, 16.43], [-10.93, 4.41, 16.72], [-11.91, 1.67, 16.83], [-13.31, 5.33, 18.16], [-14.29, 2.58, 18.27], [-12.61, 1.81, 18.56], [-10.09, 4.52, 18.57], [-11.64, 3.22, 19.27], [-11.08, 0.66, 19.37], [-12.59, 4.82, 20.14], [-10.09, 2.07, 20.09], [-13.47, 1.31, 20.44], [-14.4, 3.98, 20.6], [-10.85, 2.21, 21.78], [-11.79, 4.88, 21.99], [-15.01, 4.05, 22.33], [-12.66, 1.48, 22.33], [-14.13, 0.08, 23.09], [-13.74, 2.94, 23.35], [-0.16, 1.56, 23.59], [-12.48, 4.65, 23.98], [-10.99, 3.52, 24.1], [-11.76, 0.9, 24.24], [-7.04, 2.36, 37.52], [-8.94, 5.09, 37.35], [-7.04, 5.1, 34.6], [-8.93, 2.38, 34.83], [-7.04, 2.38, 31.87], [-8.93, 5.1, 31.87], [-6.94, 5.08, 29.11], [-8.9, 2.39, 28.88], [-7.04, 2.18, 26.06], [-8.89, 4.93, 26.53], [-10.83, 2.36, 37.52], [-12.72, 5.09, 37.35], [-10.82, 5.1, 34.6], [-12.71, 2.38, 34.83], [-10.82, 2.38, 31.87], [-12.72, 5.1, 31.87], [-10.74, 5.15, 29.2], [-12.73, 2.49, 29.09], [-11.1, 2.39, 26.25], [-12.84, 5.2, 26.81], [-14.61, 2.36, 37.52], [-1.37, 5.09, 37.35], [-14.61, 5.1, 34.6], [-1.36, 2.38, 34.83], [-14.61, 2.38, 31.87], [-1.37, 5.1, 31.87], [-14.61, 5.22, 29.35], [-1.42, 2.42, 29.05], [-14.59, 2.76, 26.29], [-1.28, 5.25, 26.9], [-3.26, 2.36, 37.52], [-5.15, 5.09, 37.35], [-3.26, 5.1, 34.6], [-5.14, 2.38, 34.83], [-3.26, 2.38, 31.87], [-5.15, 5.1, 31.87], [-3.31, 5.1, 29.24], [-5.03, 2.37, 28.69], [-2.87, 2.29, 25.88], [-4.78, 5.11, 26.46]], "largest_force_eV_per_A": 0.073}, "run_times": ["structure search with the learned potential PET-MAD and D3 (190 atoms): 360 s on 16 vCPUs (AMD EPYC).", "r²SCAN+rVV10 potentials and edges of a bulk crystal in our DFT code (10 atoms): 5 s on 16 vCPUs (AMD EPYC).", "HSE06 band edges of a bulk crystal in our DFT code (10 atoms): 7 s on 16 vCPUs (AMD EPYC).", "r²SCAN+rVV10 relaxation of a slab in our DFT code, 3 runs (40 to 190 atoms): 81 to 812 s each on 16 vCPUs (AMD EPYC, Intel Xeon).", "r²SCAN+rVV10 single point of a slab in our DFT code, 3 runs (40 to 190 atoms): 31 to 668 s each on 16 vCPUs (AMD EPYC, Intel Xeon)."]}